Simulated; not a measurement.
{"reaction": "MoOCl4 + SiHCl3 → MoO(SiCl3)Cl3 + HCl", "what": "Silylation in the gas: the SiCl3 of SiHCl3 takes the place of Cl on Mo, and that leaves with its H.", "about": "One reaction of two uncharged molecules in the gas. The first is a precursor for atomic layer or chemical vapour deposition, a fragment of one or the product of its earlier exchanges, and the other a co-reactant, etchant, by-product or radical that it may meet. Such reactions run where doses overlap, and are only analogues of those on a surface. The reaction was listed by rule, so the same pair may react faster in another way, and its molecules may never have been made. Each is taken as a monomer, though some, such as BH3 and many of Al's, dimerise. Formulas show which atoms are joined, and no multiple bonds.", "method": {"program": "PySCF 2.15.1, in Gaussian basis sets with density fitting. Elements beyond Kr have scalar-relativistic core potentials, and lighter ones no relativity.", "search": "The learned potential OrbMol-v2 searched each molecule's shapes, conformers and spins. It sought the path from random guesses with the bonds half made, and by drawing the free molecules together, and followed each saddle down on both sides. Isomers of one complex are taken to interconvert freely.", "structures": "The lowest few forms of each molecule and the lowest path's saddles were relaxed in ωB97X-D3(BJ), in def2-TZVP with def2-SVP on C and H. So were that path's intermediates, and the reactants' complex and the deepest one where the potential binds them by over 34 kJ/mol, in one whole spin. That functional also gave the harmonic vibrations (by finite differences), the dipoles, the Mayer bond orders and the Hirshfeld charges, whose free atoms are spherical, spin-restricted Hartree–Fock ones. A structure that is marked as repeated is ωB97X-V's instead, as are its vibrations.", "energies": "Single points on those structures in def2-TZVPD, with no counterpoise correction. ωB97M-V is the main method, and each molecule has the spin that is lowest in it. Open shells are unrestricted, and so is a singlet saddle, pair's complex or molecule with a partly filled d shell, where ωB97X-D3(BJ) finds that lower. Those states were tested for stability only in that functional, from which the others start. The d⁰ molecules of Cr, Ru and Os were tested too, unless a doubt says otherwise, but are taken as open shells only where all four functionals prefer that by 8 kJ/mol or more, since exact exchange favours it. Other singlet molecules are restricted and untested. r²SCAN has no exact exchange, and usually puts barriers too low. Spin–orbit coupling is left out, but for the levels of free O, OH and halogen atoms, which are from separate first-order PBE0 runs in our DFT code.", "CCSD(T)": "On restricted Hartree–Fock orbitals with a frozen core, in def2-TZVPP, plus MP2's change on going to def2-QZVPP. It isn't extrapolated to a complete basis. Transition metals' outer s and p shells, and the d shells of Ga to Br and In to I, are correlated in these valence bases with no counterpoise correction, which overbinds their saddles and complexes (by up to 26 kJ/mol, or 39%, in a few tests in MP2).", "thermal_terms": "Ideal gases at 1 bar, of rigid rotors with unscaled harmonic vibrations, each in one conformer. The entropy of modes under about 100 cm⁻¹ is damped by Grimme's formula. All the methods share these terms.", "rates": "Transition-state theory from the free reactants over each saddle, with Eckart's tunnelling. That is in series with their meeting, as hard spheres 5 Å across, and with the products' parting, by detailed balance with such a meeting (or for a single product, with its falling apart at kT/h). They're forward rates, in the limit of high pressure, with any complex in a steady state. An error of 10 kJ/mol changes one eightfold at 300 °C. The shared entropies' error can be tenfold too, and isn't in the spread."}, "known_errors": ["Against measurements on small molecules, ωB97M-V missed three of our five marks. Its reaction enthalpies are off by 7 kJ/mol on average (8%) in 27 cases with no transition metal, which passed, and by 20 (24%) in 14 with one, which missed. Its 16 rates of abstraction are off threefold on average, which passed. Its 12 other rates are off twentyfold, and their changes between like cases by 106%, which missed. The worst are its only two of transition metals: Ti(NMe2)4 with NH3 is ten million times too slow, for no known reason, and Fe(CO)4 with H2, which changes spin, 20,000 times too fast. Its 20 activation energies are off by 7 kJ/mol (42%), which missed. In that order CCSD(T), which lacks that Ti case, is off by 6%, 16%, elevenfold, eightfold and 21%. Four more cases have no calculated rate. Nearly all the rates are of silanes and germanes, and none is of Mo, W, Ru, Rh or Ir, nor of an exchange between centres, a silylation, an addition to an oxo or a transfer of O.", "In 47 random cases with a rate, most of them small, a separate search from other random starts gave one over ten times higher in 1 (2%), by 300,000 times, and over ten times lower in 2.", "DFT refines only the potential's lowest saddle for a stage, unless that fails. "], "molecules": {"MoOCl4": {"spin": "singlet", "reacting_bonds": ["Mo–Cl 2.27 Å, order 1.09"], "charges_e": ["Mo +0.82"], "dipole_D": 0.01, "symmetry_number": 4}, "SiHCl3": {"spin": "singlet", "reacting_bonds": ["H–Si 1.47 Å, order 0.94"], "dipole_D": 0.83, "symmetry_number": 3}, "MoO(SiCl3)Cl3": {"spin": "singlet", "reacting_bonds": ["Mo–Si 2.57 Å, order 0.84"], "charges_e": ["Mo +0.70"], "dipole_D": 0.67, "symmetry_number": 1}, "HCl": {"spin": "singlet", "reacting_bonds": ["H–Cl 1.28 Å, order 0.99"], "dipole_D": 1.26, "symmetry_number": 1}}, "reaction_enthalpy_at_298_K_kJ_mol": {"ωB97M-V": 26.3, "PW6B95-D3(BJ)": 33.8, "PBE0-D3(BJ)": 31.6, "r²SCAN-D4": 57.3, "CCSD(T)": 34.8, "range": "31.0 kJ/mol, 84% of their mean size", "signs": "agree"}, "of_which_zero_point_kJ_mol": -6.0, "reaction_entropy_at_298_K_J_mol_K": -15.4, "ωB97M-V_reaction_free_energy_at_1_bar_kJ_mol": {"100 °C": 32.8, "200 °C": 35.2, "300 °C": 37.5, "400 °C": 40.0}, "paths": [{"whole_spin": "singlet", "tries": 192, "path": "The lowest found. A lower one may exist.", "stages": [{"repeated": "So it was repeated in ωB97X-V, which gave any structure and vibrations here. ", "saddle_between": "the reactants' complex and the products' complex, by descents in DFT", "imaginary_mode_cm-1": "892i", "enthalpy_over_the_free_reactants_at_298_K_kJ_mol": {"ωB97M-V": 140.9, "PW6B95-D3(BJ)": 128.6, "PBE0-D3(BJ)": 121.0, "r²SCAN-D4": 127.3, "CCSD(T)": 135.0, "range": "19.9 kJ/mol, 15% of their mean size", "signs": "agree"}, "of_which_zero_point_kJ_mol": -6.1, "entropy_at_298_K_J_mol_K": -167.8, "parting": ["Mo–Cl 2.68 Å, order 0.58", "H–Si 1.73 Å, order 0.34"], "forming": ["Mo–Si 2.95 Å, order 0.47", "H–Cl 1.67 Å, order 0.32"], "other_bonds_between_the_two": ["Mo–H 1.98 Å, order 0.22"], "charge_on_the_first_reactants_atoms_e": -0.05, "structure_Å": "Mo 0.00 0.00 0.00; Cl 0.42 1.48 1.59; Cl 2.05 -0.96 -0.29; Cl -0.22 -1.72 2.04; Cl -2.27 -0.06 0.00; O 0.10 0.90 -1.37; Cl -0.55 -1.88 -3.04; Si -0.61 -2.64 -1.16; H -0.37 -1.90 0.38; Cl -2.44 -3.41 -0.79; Cl 0.77 -4.09 -0.96"}]}], "rates": {"°C": [100, 200, 300, 400], "log10_rate_constant_cm3_per_molecule_and_s": {"ωB97M-V": [-34.8, -30.6, -27.9, -25.9], "PW6B95-D3(BJ)": [-33.1, -29.3, -26.7, -24.9], "PBE0-D3(BJ)": [-32.0, -28.4, -26.1, -24.4], "r²SCAN-D4": [-32.9, -29.1, -26.6, -24.8], "CCSD(T)": [-34.0, -30.0, -27.3, -25.4], "range": [2.8, 2.2, 1.8, 1.5]}, "ωB97M-V_log10_chance_per_collision": [-25.2, -21.0, -18.3, -16.4], "ωB97M-V_limited_at_300_°C_by": "a saddle", "ωB97M-V_tunnelling_factor_at_the_highest_saddle": [1.7, 1.4, 1.2, 1.2]}, "run_times": ["search over shapes, conformers and spins, with the learned potential OrbMol-v2, 4 runs (2 to 9 atoms): 10 to 31 s each on 4 vCPUs (AMD EPYC).", "ωB97X-D3(BJ) relaxations and vibrations, and single points in four functionals, in PySCF, 2 runs (5 to 6 atoms): 83 to 326 s each on 8 vCPUs (AMD EPYC, Intel Xeon).", "ωB97X-D3(BJ) relaxations and vibrations, and single points in four functionals, in PySCF (9 atoms): 1,129 s on 16 vCPUs (AMD EPYC).", "ωB97X-D3(BJ) relaxations and vibrations, and single points in four functionals, in PySCF (2 atoms): 8 s on 4 vCPUs (AMD EPYC).", "search for a reaction's path, with the learned potential OrbMol-v2, 2 runs (11 atoms): 225 to 455 s each on 16 vCPUs (AMD EPYC).", "ωB97X-D3(BJ) saddle search and vibrations, and single points in four functionals, in PySCF (11 atoms): 3,585 s on 16 vCPUs (AMD EPYC).", "ωB97X-V saddle search and vibrations, and single points in four functionals, in PySCF (11 atoms): 5,057 s on 32 vCPUs (AMD EPYC).", "CCSD(T) in a triple-zeta basis, and MP2 in that and a quadruple-zeta one, in PySCF, 2 runs (9 to 11 atoms): 3,796 to 9,310 s each on 32 vCPUs (AMD EPYC).", "CCSD(T) in a triple-zeta basis, and MP2 in that and a quadruple-zeta one, in PySCF (6 atoms): 504 s on 8 vCPUs (AMD EPYC).", "CCSD(T) in a triple-zeta basis, and MP2 in that and a quadruple-zeta one, in PySCF, 2 runs (2 to 5 atoms): 4 to 143 s each on 4 vCPUs (AMD EPYC)."]}